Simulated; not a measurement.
{"subject": "Segregation of Si to the (21-31) twin boundary of Ru (hcp)", "series": ["Guests at the (21-31) twin boundary of Ru (hcp), in which the guest changes", "Si at the grain boundaries of Ru (hcp), in which the boundary changes", "Si at the (21-31) twin boundary of hcp metals, in which the host changes"], "method": "Plane-wave PAW r²SCAN, at a cutoff of 450 eV, with no spin–orbit coupling, zero-point energy or entropy. The periodic cell has 168 sites and one guest for every 0.93 nm² of the boundary, 8.9 Å from its images. Its size is fixed, and its second boundary, whose atoms are held, is 12.4 Å away. The learned potential PET-MAD proposed forms at the boundary from 80 starts. r²SCAN relaxed 7 of those forms, mostly the likeliest to be lowest. The perfect crystal, in a cell of 96 sites, was searched likewise. The starts had the guest both on sites and in holes, and an atom that it replaces goes to the perfect crystal. A guest beside a vacancy wasn't tried, and a large one may lie lower there. Relaxations ran to 0.015 eV/Å, looser than the program's default, on 4 k-points with a Gaussian smearing of 0.25 eV. Each energy is a single point on 25 k-points, at a smearing of 0.15 eV, with a search for lower electronic states, extrapolated to no smearing. In those the program solves a few k-points and interpolates to the rest, which isn't its default, and the search's trials take a coarser mesh. The other cells' meshes are about as dense. The other methods are such single points on r²SCAN's lowest structures, scaled to their own volume of Ru: PBEsol (360 eV, lengths × 0.9954) and RPBE (360 eV, lengths × 1.0116). Neighbours are an element's atoms up to 1.25 times as far as its nearest. A segregation energy is a form's energy less that of the guest's lowest form in the perfect crystal, so a negative one means that the boundary binds it. Whether the guest would dissolve or precipitate isn't tested.", "known_errors": "In our tests on 14 cases in metals, twice the area moved the lowest segregation energy by 0.04 eV on average (6% of the mean size, and at most 0.20 eV), and the change in the work of separation by 0.05 eV on average (5% of the mean size, and at most 0.39 eV). Harder searches on other potentials found a form over 0.05 eV lower, in the bulk or at the boundary, in none of 40 random cases, and on the faces in 1 of 40.", "lab_check": "This sort missed its lab check, of segregation energies in metals. Differences between guests' enthalpies in one metal were off by 0.43 eV, or 139% of their measured size. The median of three of our higher-energy boundaries stood for a polycrystal. Ours is the lowest site's energy at 0 K, while a measurement is made hot, and averages over many sites.", "clean_boundary": {"method": "r²SCAN", "crystal": "hcp", "disorientation_deg": 31.92, "energy_J_m2": 1.965, "excess_volume_A": 0.3, "work_of_separation_J_m2": 5.08, "roomiest_hole_radius_A": 2.09, "roomiest_hole_radius_in_the_bulk_A": 1.89, "repeat_in_coincidence_cells": 1, "found_by": "A search of 1,665 trials on interatomic potentials, ranked by the learned PET-MAD, varied the grains' slide, the boundary's number of atoms and its repeat, at the crystal's composition. r²SCAN relaxed the lowest candidates, and this is the lowest of those that ended soundly, or the simplest that ties with it."}, "in_the_perfect_crystal": [{"form": "in place of Ru", "r²SCAN": {"site_without_the_guest": {"neighbours": "12 Ru at a mean 2.67 Å", "Voronoi_volume_A3": 13.5}, "guest_to_neighbours_A": {"Ru": [2.64, 2.64, 2.64, 2.64, 2.64, 2.64, 2.71, 2.71, 2.71, 2.71, 2.71, 2.71]}, "guest_Voronoi_volume_A3": 13.5, "largest_move_of_the_host_A": 0.02, "guest_Bader_charge_e": 0.35}}], "at_the_boundary": [{"form": "in place of Ru, 1.3 Å from the plane", "such_places_per_nm2": 3.21, "r²SCAN": {"site_without_the_guest": {"neighbours": "10 Ru at a mean 2.61 Å", "Voronoi_volume_A3": 13.8}, "guest_to_neighbours_A": {"Ru": [2.35, 2.45, 2.54, 2.54, 2.58, 2.59, 2.6, 2.63, 2.64]}, "guest_Voronoi_volume_A3": 13.2, "largest_move_of_the_host_A": 0.2, "guest_Bader_charge_e": 0.57, "segregation_energy_eV": -1.13}}, {"form": "in place of Ru, 0.9 Å from the plane", "such_places_per_nm2": 3.21, "r²SCAN": {"site_without_the_guest": {"neighbours": "10 Ru at a mean 2.63 Å", "Voronoi_volume_A3": 14.2}, "guest_to_neighbours_A": {"Ru": [2.37, 2.48, 2.5, 2.53, 2.55, 2.6, 2.62, 2.75, 2.77, 2.84]}, "guest_Voronoi_volume_A3": 13.5, "largest_move_of_the_host_A": 0.13, "guest_Bader_charge_e": 0.54, "segregation_energy_eV": -1.1}}, {"form": "in place of Ru, 1.7 Å from the plane", "such_places_per_nm2": 3.21, "r²SCAN": {"site_without_the_guest": {"neighbours": "11 Ru at a mean 2.63 Å", "Voronoi_volume_A3": 13.3}, "guest_to_neighbours_A": {"Ru": [2.41, 2.51, 2.53, 2.56, 2.57, 2.59, 2.62, 2.67, 2.69, 2.7, 2.92]}, "guest_Voronoi_volume_A3": 12.9, "largest_move_of_the_host_A": 0.18, "guest_Bader_charge_e": 0.44, "segregation_energy_eV": -0.88}}, {"form": "in place of Ru, 1.4 Å from the plane", "such_places_per_nm2": 3.21, "r²SCAN": {"site_without_the_guest": {"neighbours": "10 Ru at a mean 2.61 Å", "Voronoi_volume_A3": 13.9}, "guest_to_neighbours_A": {"Ru": [2.45, 2.55, 2.55, 2.56, 2.57, 2.57, 2.57, 2.59, 2.62, 2.72]}, "guest_Voronoi_volume_A3": 13.2, "largest_move_of_the_host_A": 0.12, "guest_Bader_charge_e": 0.42, "segregation_energy_eV": -0.79}}, {"form": "interstitial, 0.4 Å from the plane", "such_places_per_nm2": 3.21, "r²SCAN": {"nearest_site_of_the_clean_cell_A": 2.0, "guest_to_neighbours_A": {"Ru": [2.21, 2.27, 2.3, 2.37, 2.4, 2.48, 2.59, 2.63]}, "guest_Voronoi_volume_A3": 11.9, "largest_move_of_the_host_A": 0.22, "guest_Bader_charge_e": 1.16, "segregation_energy_eV": -0.72}}, {"form": "in place of Ru, 0.6 Å from the plane (the roomiest site)", "such_places_per_nm2": 3.21, "r²SCAN": {"site_without_the_guest": {"neighbours": "10 Ru at a mean 2.72 Å", "Voronoi_volume_A3": 15.6}, "guest_to_neighbours_A": {"Ru": [2.45, 2.5, 2.6, 2.61, 2.63, 2.71, 2.74, 2.75, 2.95]}, "guest_Voronoi_volume_A3": 15.2, "largest_move_of_the_host_A": 0.07, "guest_Bader_charge_e": 0.43, "segregation_energy_eV": -0.56}}, {"form": "in place of Ru, 3.1 Å from the plane (the tightest site)", "such_places_per_nm2": 3.21, "r²SCAN": {"site_without_the_guest": {"neighbours": "12 Ru at a mean 2.65 Å", "Voronoi_volume_A3": 13.2}, "guest_to_neighbours_A": {"Ru": [2.55, 2.55, 2.56, 2.56, 2.64, 2.64, 2.66, 2.7, 2.72, 2.74, 2.74, 2.75]}, "guest_Voronoi_volume_A3": 13.1, "largest_move_of_the_host_A": 0.08, "guest_Bader_charge_e": 0.38, "segregation_energy_eV": -0.3}}], "lowest_form": {"segregation_energy_eV": {"r²SCAN": -1.13, "PBEsol": -1.16, "RPBE": -1.08}, "agreement": "The methods agree on the sign. In r²SCAN, PBEsol and RPBE the boundary binds the guest. They span 0.08 eV, or 7% of the largest."}, "cohesion": {"method": "The cell is parted at the weakest cut that was found for the clean boundary (others may be as weak) by 13 Å of vacuum, with a dipole correction, and relaxed. The change in the work of separation is the guest's energy on the faces less that in its lowest form at the boundary (Rice and Wang's measure), so a positive one strengthens it and a negative one embrittles it. This is ideal brittle parting, with no plasticity, and it matters only as far as the guest gathers there. r²SCAN relaxed 4 of the potential's forms on the faces.", "lab_check": "This sort passed its lab check, of the sign of a guest's effect on cohesion in metals. Most of those measurements are loose, and the size of the change is unchecked.", "doubts": ["Some of these results are doubtful; see the notes after them."], "with_the_guest_in_its_lowest_form_on_or_just_under_either_face": {"form": "added, 0.5 Å beyond the outermost plane of a face", "r²SCAN": {"guest_to_neighbours_A": {"Ru": [2.43, 2.49, 2.52, 2.53, 2.54, 2.63]}, "largest_move_of_the_host_A": 0.11, "guest_Bader_charge_e": 0.26, "change_in_work_function_eV": 0.15, "segregation_energy_eV": -1.88}, "change_in_work_of_separation_eV_per_guest": {"r²SCAN": -0.75, "PBEsol": -0.74, "RPBE": -0.6}, "at_this_coverage": {"r²SCAN": {"J_m2": -0.13, "percent_of_the_clean_work": -2.5}}, "agreement": "The methods agree on the sign. In r²SCAN, PBEsol and RPBE it lowers the work of separation of the boundary. They span 0.15 eV, or 20% of the largest."}, "with_the_guest_left_where_that_cut_finds_it": {"form": "in place of Ru, 0.8 Å beneath the outermost plane of a face, though open to the vacuum", "r²SCAN": {"site_without_the_guest": {"neighbours": "9 Ru at a mean 2.64 Å"}, "guest_to_neighbours_A": {"Ru": [2.4, 2.51, 2.52, 2.57, 2.59, 2.59, 2.63, 2.73, 2.84]}, "largest_move_of_the_host_A": 0.45, "guest_Bader_charge_e": 0.47, "change_in_work_function_eV": 0.01, "segregation_energy_eV": -1.27}, "change_in_work_of_separation_eV_per_guest": {"r²SCAN": -0.14, "PBEsol": -0.1, "RPBE": -0.09}, "at_this_coverage": {"r²SCAN": {"J_m2": -0.02, "percent_of_the_clean_work": -0.5}}, "agreement": "The methods agree on the sign. In r²SCAN, PBEsol and RPBE it lowers the work of this parting, which isn't the easiest. They span 0.05 eV, or 36% of the largest."}, "notes_on_the_results": {"doubts": ["In r²SCAN, on the faces, the cell without the guest is magnetic, which may be an artefact."]}}, "structure": {"about": "The lowest form at the boundary, relaxed in r²SCAN, in Å, from the guest outwards. The boundary is normal to z.", "cell": [[8.669, 6.17, 0.0], [-6.474, 6.17, 0.0], [0.0, 0.0, 24.867]], "atoms": "Si 0.00 0.00 0.00; Ru -0.16 0.31 2.32; Ru -0.66 -0.13 -2.35; Ru -1.77 1.71 -0.66; Ru 1.91 -0.40 -1.64; Ru 0.78 2.01 -1.41; Ru -1.38 -2.10 -0.60; Ru 1.16 -2.33 0.09; Ru -2.46 -0.28 0.89; Ru 2.45 -0.26 0.95; Ru 1.42 2.25 1.28; Ru 0.45 -2.53 -2.46; Ru -3.15 -0.41 -1.67; Ru -1.24 2.80 2.06; Ru 3.28 1.69 -0.66; Ru -0.26 3.85 0.09; Ru -1.69 -1.79 3.07; Ru 0.18 -3.38 2.07; Ru 2.31 0.66 3.20; Ru -2.74 0.63 3.14; Ru 3.65 -2.07 -0.55; Ru 0.80 -1.51 3.89; Ru -2.45 1.55 -3.30; Ru 1.17 -0.60 -4.20; Ru -2.07 -2.24 -3.18; Ru 0.09 1.82 -4.05; Ru -3.62 2.24 1.28; Ru 2.61 1.54 -3.30; Ru -0.99 3.65 -2.45; Ru -3.87 -2.32 0.10; Ru -0.32 -4.49 -0.67; Ru 0.47 2.29 3.97; Ru -2.20 -3.94 1.28; Ru 2.26 4.08 -0.58; Ru 3.36 -1.79 3.08; Ru 2.99 -2.24 -3.17; Ru -4.29 1.99 -1.40; Ru -4.93 0.01 0.16; Ru 4.41 -0.11 -2.34; Ru -0.96 0.17 4.92; Ru -1.36 -0.28 -4.91; Ru 5.14 0.01 0.14; Ru 3.82 2.82 2.07; Ru -2.85 -4.19 -1.40; Ru 1.55 3.92 -3.16; Ru 4.74 0.35 2.40; Ru 1.93 4.39 3.07; Ru -3.88 -0.59 -4.20; Ru -0.28 -2.70 -5.09; Ru -2.06 2.57 4.74; Ru -1.01 -4.63 -3.31; Ru -4.60 -2.53 -2.46; Ru -5.35 0.35 2.41; Ru 1.55 0.47 5.65; Ru 1.90 -3.87 4.00; Ru -4.25 -1.48 3.89; Ru -0.63 -3.60 4.74; Ru 1.13 5.88 0.92; Ru -0.64 4.68 3.89; Ru -5.69 -0.11 -2.34; Ru 3.69 -0.28 -4.92; Ru 2.99 2.58 4.76; Ru 1.88 1.36 -5.94; Ru -1.71 3.46 -5.08; Ru -3.15 -3.86 3.99; Ru 4.08 0.18 4.98; Ru -2.41 -1.93 5.74; Ru -1.35 -5.54 3.18; Ru 2.64 -1.93 5.74; Ru -3.49 0.47 5.63; Ru -4.96 1.83 -4.05; Ru 2.25 -2.41 -5.80; Ru 0.12 -1.63 6.48; Ru 5.13 1.82 -4.06; Ru 0.45 -0.76 -6.78; Ru -3.16 1.36 -5.94; Ru -2.81 -2.42 -5.80; Ru -0.64 1.65 -6.68; Ru -0.25 2.13 6.62; Ru 0.82 3.76 -5.80; Ru 3.34 3.47 -5.08; Ru 6.95 -0.41 -1.66; Ru 1.21 4.24 5.74; Ru 6.22 -0.60 -4.20; Ru -1.69 0.01 7.50; Ru -2.06 -0.47 -7.46; Ru -6.03 0.18 4.97; Ru -1.74 -4.81 -5.94; Ru 1.18 -4.04 6.62; Ru 2.98 -0.46 -7.46; Ru 2.28 2.43 7.35; Ru -6.41 -0.29 -4.92; Ru 0.79 -4.52 -6.68; Ru 4.41 1.65 -6.68; Ru -2.77 2.43 7.34; Ru -4.60 -0.76 -6.78; Ru 3.35 0.00 7.51; Ru -0.98 -2.86 -7.68; Ru 0.82 0.32 8.22; Ru -4.93 -1.64 6.48; Ru -1.34 -3.74 7.35; Ru 5.17 -1.65 6.48; Ru 4.80 2.14 6.63; Ru 6.60 0.47 5.65; Ru -2.41 3.31 -7.68; Ru 1.21 1.19 -8.54; Ru 5.50 -0.76 -6.78; Ru 2.64 3.31 -7.68; Ru 1.90 -2.10 8.37; Ru 1.54 -2.60 -8.43; Ru 0.11 3.57 -8.43; Ru -3.14 -2.10 8.37; Ru -4.22 0.32 8.22; Ru -0.26 -0.92 -9.26; Ru -0.62 -1.81 9.12; Ru 0.48 4.07 8.37; Ru -3.83 1.19 -8.54; Ru -3.51 -2.60 -8.43; Ru -1.00 1.96 9.24; Ru 1.56 5.70 -7.46; Ru -1.35 1.49 -9.35; Ru -6.74 0.01 7.51; Ru 5.87 0.32 8.22; Ru 3.70 1.49 -9.35; Ru 0.43 -4.20 9.25; Ru 4.05 1.97 9.25; Ru 4.42 -1.81 9.12; Ru 2.31 -0.67 -10.03; Ru 1.54 2.26 9.97; Ru -2.43 -0.16 10.08; Ru -2.73 -0.67 -10.03; Ru 2.62 -0.16 10.09; Ru 0.08 -4.68 -9.35; Ru 4.78 -0.92 -9.26; Ru 3.00 4.36 9.12; Ru 6.26 1.19 -8.54; Ru -5.31 -0.92 -9.26; Ru 0.07 0.14 10.77; Ru -3.51 2.26 9.97; Ru -2.09 -3.91 9.97; Ru 1.82 3.05 -10.37; Ru -1.80 -3.12 -10.37; Ru -3.23 3.05 -10.37; Ru 1.21 -2.24 11.02; Ru 0.55 -2.50 -11.16; Ru 0.89 5.50 -10.03; Ru -0.58 0.03 -11.52; Ru -0.22 3.93 11.02; Ru -0.87 3.67 -11.16; Ru 1.20 6.01 10.09; Ru -4.98 0.14 10.77; Ru -3.84 -2.24 11.02; Ru 5.12 0.14 10.77; Ru -1.31 -1.95 11.75; Ru -1.70 1.83 11.85; Ru -4.49 -2.50 -11.16; Ru 4.47 0.03 -11.52; Ru 1.87 -0.27 -12.29; Ru 3.35 1.83 11.85; Ru 3.74 -1.95 11.75; Ru 0.80 2.06 -12.35; Ru -0.28 -4.34 11.85; Ru -3.18 -0.27 -12.29; Ru 2.31 4.22 11.75; Ru -5.63 0.03 -11.52; Ru -4.25 2.06 -12.35; Ru -2.82 -4.11 -12.35; Ru 6.92 -0.27 -12.29"}, "run_times": ["relaxations with the learned potential PET-MAD, which propose the guest's sites, 3 runs (96 to 168 atoms): 144 to 284 s each on 16 vCPUs (AMD EPYC).", "r²SCAN relaxation, 3 runs (96 to 97 atoms): 79 to 281 s each on 8 vCPUs (AMD EPYC).", "r²SCAN single point, with a search for lower electronic states, in the DFT code, 2 runs (96 atoms): 659 to 755 s each on 8 vCPUs (AMD EPYC).", "PBEsol stresses of the perfect crystal, for its lattice, in the DFT code (2 atoms): 13 s on 16 vCPUs (AMD EPYC).", "PBEsol single point, with a search for lower electronic states, in the DFT code, 2 runs (96 atoms): 295 to 334 s each on 8 vCPUs (AMD EPYC).", "RPBE stresses of the perfect crystal, for its lattice, in the DFT code (2 atoms): 13 s on 16 vCPUs (AMD EPYC).", "RPBE single point, with a search for lower electronic states, in the DFT code, 2 runs (96 atoms): 255 to 441 s each on 8 vCPUs (AMD EPYC).", "r²SCAN relaxation, 9 runs (168 to 169 atoms): 265 to 914 s each on 16 vCPUs (AMD EPYC, Intel Xeon).", "r²SCAN single point, with a search for lower electronic states, in the DFT code, 8 runs (168 to 169 atoms): 1,482 to 2,980 s each on 16 vCPUs (AMD EPYC, Intel Xeon).", "PBEsol single point, with a search for lower electronic states, in the DFT code, 2 runs (168 atoms): 732 to 880 s each on 16 vCPUs (AMD EPYC).", "RPBE single point, with a search for lower electronic states, in the DFT code, 2 runs (168 atoms): 891 to 1,005 s each on 16 vCPUs (AMD EPYC, Intel Xeon).", "r²SCAN relaxation, 2 runs (168 atoms): 35 to 38 s each on one H200.", "r²SCAN relaxation, in which at least one calculation stopped for want of memory, 4 runs: 519 to 3,764 s each on 16 vCPUs (Intel Xeon).", "r²SCAN relaxation, 8 runs (168 to 169 atoms): 40 to 101 s each on one H100.", "r²SCAN single point, with a search for lower electronic states, in the DFT code, 2 runs (168 atoms): 192 to 239 s each on one H200.", "r²SCAN single point, with a search for lower electronic states, in the DFT code, 6 runs (168 to 169 atoms): 230 to 371 s each on one H100.", "PBEsol single point, with a search for lower electronic states, in the DFT code, 2 runs (168 to 169 atoms): 43 to 50 s each on one H100.", "PBEsol single point, with a search for lower electronic states, in the DFT code (168 atoms): 38 s on one H200.", "RPBE single point, with a search for lower electronic states, in the DFT code, 2 runs (168 to 169 atoms): 69 to 106 s each on one H100.", "RPBE single point, with a search for lower electronic states, in the DFT code (168 atoms): 48 s on one H200."]}